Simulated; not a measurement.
{"formula": "LaAu3Al3", "space_group": "Pmmn", "property": "orbital make-up of the electronic states", "method": {"name": "r²SCAN, with Löwdin's projections of the states", "program": "our DFT code", "known_error": "In our tests on 61 crystals, our DFT code and VASP agreed within 0.05 eV on a centre and 1 point on a share nine times in ten, but another choice of orbitals often changes a share by 10 to 60% of itself, and typically moves a centre by 0.1 eV, or by 0.3 for an early metal's d and 0.7 for a metal's p."}, "notes": ["Our DFT code projects the states on free atoms' orbitals, made orthogonal by Löwdin's method, and our own script averages over energy, so counts and shares are approximate.", "A shell's centre is the mean energy of the middle 80% of its filled states, over all its element's atoms, and its marks are the means around their 10% and 90% points. Its count includes its share of the bonds, so a formally empty shell has one too.", "Energies are from the Fermi level, and states are counted down to −12 eV, or −17 for La 5d and Al 3p. A shell may have gaps between its marks, so its centre is a mean and needn't be a level. Weight in a distant band can pull a mark far out, and the centre too.", "Densities of states are of both spins, and are converged to about 5%, except beside narrow peaks and in dips. Those at the Fermi level are averaged over about 0.1 eV, so beside a steep edge they take in its tail.", "The rest of the states lies in shells that aren't named, such as most elements' outer s, or in no orbital, as between the atoms. Most metals' empty p shells aren't projected on, so their neighbours' counts and shares take in part of that weight.", "The d shell of La is wide enough to take in part of the neighbours' states, so its weight in the filled states and at the Fermi level can be too high.", "The f shell of La is empty in the free atom, so its count is mixed in from other states, and its weight in the filled states and at the Fermi level depends much on the projection.", "These states are calculated without spin–orbit coupling, which would split Au 5d."], "values": {"filled_shells": {"La 5d": {"electrons_per_atom": 2.3, "centre_eV": -2.78, "lower_mark_eV": -7.0, "upper_mark_eV": -0.3}, "La 4f": {"electrons_per_atom": 0.2, "centre_eV": -2.14, "lower_mark_eV": -5.9, "upper_mark_eV": -0.2}, "Au 5d": {"electrons_per_atom": 9.6, "centre_eV": -5.52, "lower_mark_eV": -6.8, "upper_mark_eV": -4.0}, "Al 3p": {"electrons_per_atom": 2.3, "centre_eV": -3.64, "lower_mark_eV": -7.6, "upper_mark_eV": -0.7}}, "states_at_the_fermi_level_per_eV_per_atom": 0.44, "mean_states_per_eV_per_atom_in_ranges_from_the_fermi_level": {"−1.5 to 0 eV": 0.41, "−0.3 to 0 eV": 0.37, "0 to 0.3 eV": 0.45, "0 to 1.5 eV": 0.3}, "shares_at_the_fermi_level_percent": {"Al 3p": 36, "La 5d": 31, "Au 5d": 8, "La 4f": 4, "the rest": 21}, "states_at_the_fermi_level_per_eV_per_atom_of_its_element": {"La 5d": 0.96, "La 4f": 0.12, "Au 5d": 0.082, "Al 3p": 0.37}}, "structure": {"origin_choice": 2, "cell": {"a": 4.389, "b": 7.15, "c": 8.68}, "sites": [["La", "2a", 0.25, 0.25, 0.239], ["Au", "2b", 0.25, 0.75, 0.4449], ["Au", "4e", 0.25, 0.0297, 0.8994], ["Al", "2b", 0.25, 0.75, 0.1314], ["Al", "4e", 0.25, 0.0555, 0.6069]], "relaxed_in": "r²SCAN", "starting_structure": "a guess, made by putting other elements into another crystal's structure, and relaxing or resizing it with learned potentials"}, "ground_state": {"method": "r²SCAN", "program": "our DFT code", "energy_above_hull_meV_per_atom": 6, "magnetic_order": "none"}, "notes_on_the_results": {"notes": ["Within 1.5 eV of the Fermi level the density of states, per eV and atom and averaged over about 0.1 eV, is highest (0.49) at −0.90 eV. It stays above half of that from −2.73 to +0.78 eV, which reaches beyond those 1.5 eV. Within 1.5 eV of the Fermi level it is lowest (0.20) at +1.20 eV."]}, "run_times": {"this_property": ["Our DFT code, r²SCAN single point with density of states (14 atoms, 160 k-points, 1,080-point k-mesh for the density of states): 36 s on 16 vCPUs (AMD EPYC)."]}}